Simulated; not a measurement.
{"film": "amorphous In–Ga oxide (In:Ga = 1:5)", "defect": "an added H₂ molecule", "series": "H₂ molecules in amorphous In–Ga oxide (In:Ga = 1:5), from site to site", "method": "Plane-wave PAW DFT in our DFT code, at the one k-point (¼, ¼, ¼) and at the film's own fixed lattice. r²SCAN found the structures, with the middle of a smooth cutoff at 330 eV in the searches and then at 540 eV. HSE06, DD-PBE0 and HISS are single points at those structures, at 510 eV. DD-PBE0 has 1/ε∞ = 0.298 of exact exchange, by the film's calculated ε∞, and HISS is a double range-separated hybrid. An even number of electrons was relaxed without spin, and then tested for a lower magnetic state in r²SCAN, but in the hybrids only at saddles with a narrow gap. \"HSE06, relaxed\" is no single point, but has each structure converged again in HSE06. At each charge DFT relaxed starting structures about the site, and for a full shell that stayed there a learned potential proposed more. The lowest form at the site was taken, which needn't be the lowest in the cell. Where hops were searched, it then settled, step by step, into any lower minimum that it reaches with its electrons kept, either over less than 0.2 eV or, if that minimum is no hop away, by a way no higher than its lowest hop. Values are for the settled form unless they say otherwise. Only intact H₂ was searched, and a split pair may lie lower. Its turning is treated as a harmonic vibration, which is crude in a wide void. A hop moves an O or H by over 1.5 Å to another site, or changes what an H is bonded to. It keeps any trapped electrons at every minimum and saddle on its way, and in r²SCAN has a barrier back of at least 0.15 eV. Its barrier is r²SCAN's highest saddle over the start, with no zero-point energy or correction for images. Where it has several, those within 0.1 eV of that one were tested too, and some lower ones, as where its prefactor is large. Its rate adds the waiting time over any of them that lengthens the wait by a quarter or more in some method. An untested one may still be the slowest. A rate is along that one way, and counts no time in any minimum but the start. A hop's end may fall further. A single hop may be undone, so these aren't the activation energies of diffusion. Climbing-image nudged elastic bands (NEBs) ran towards the likeliest neighbouring minima. A saddle was sought at each hump, and any that converged was relaxed down both sides, until saddles, or NEBs with no hump, joined the two ends, or a few rounds had run. The lowest hops found are given, with each sort of end in turn. Rates are from harmonic transition-state theory with quantum modes and no thermal expansion, times Skodje and Truhlar's tunnelling factor for a parabolic barrier. A prefactor is one saddle's rate divided by exp(−barrier/kT), so it includes the zero-point energy, which the barrier leaves out. Every method's rate has r²SCAN's prefactor, in which any other mode within 15 cm⁻¹ of zero counts as 15. The modes are the whole cell's, at the lower cutoff. Structures and charges are r²SCAN's. In, Ga and Zn count as bonded to O within 2.65, 2.35 and 2.5 Å, and to H within 2.45, 2.2 and 2.25. A bond to O is broken or made if it passes that by 0.15 Å on both sides. Coordinates are in Å from the O, the vacant site, the H or the middle of two H.", "film's_making": "The film is modelled by 8 cubic, periodic and stoichiometric cells of 180 atoms, with no surface and no hydrogen of their own. A learned potential cooled each from a melt, at 10 K/ps from 1,900 to 700 K, at no pressure. r²SCAN relaxed the cells to zero pressure, though a cube keeps a shear stress of about 1 GPa, and aged them: it put a vacancy (neutral, and +2) or a proton at each O, or a hydride beside each metal atom, relaxed, undid that and relaxed again, and kept any form that was over 0.04 eV lower with no O–O or metal–metal bond. A wider search can still find lower ones. A sputtered or ALD film isn't made so, and its structure may differ.", "known_errors": "At 34 sites r²SCAN's search was repeated with twice the effort and another seed. Of their 50 lowest barriers, 37 stayed within 0.05 eV. The rest moved by a median of 24%, and three several-fold, mostly as the defect began in another form. At the full cutoff and with opposite finite differences, 12 hops' r²SCAN prefactors moved by 0.08 of a decade (root mean square; 20%), but the harmonic approximation itself wasn't tested. Converged again in cells eight times as large, in r²SCAN at the lower cutoff, 61 barriers moved by 0.10 eV (root mean square; 12% of their mean), and most where the defect rearranges the film widely. Nine more had saddles whose filled level lay over r²SCAN's conduction edge or within 0.3 eV of it, and at least four of those ionised. Even with their electrons kept at the defect, the nine fell by 25% on average (17% in HSE06 at those structures), and two by over 75%. At the same structures, 31 r²SCAN barriers differed in VASP by 0.05 eV (root mean square; 6%). Against the RPA at the same structures, 36 barriers of defects with H were on average 12% lower in r²SCAN, and 7 to 8% in HSE06 and DD-PBE0, while HISS's scattered by 12%. For 24 of bare vacancies, the root mean square difference was 5% in HSE06 and DD-PBE0, 10% in r²SCAN and 14% in HISS.", "lab_check": "We found no measured barrier or rate that is known to be this defect's, so these values are unchecked. Models of films' anneals and transistors' drift that were built on like calculations have missed their tests against measurements.", "cell": {"atoms": "In12 Ga60 O108", "side_Å": 12.98, "film's_density_g/cm³": 5.5}, "site": "cell 8, site 178, an O that was chosen beside its cell's widest void", "charges": [{"charge": "0", "start": {"hydrogen_is": "H₂", "hydrogen": [{"nearest_O_Å": 2.296, "other_H_Å": 0.745, "Bader_charge_e": 0.01}, {"nearest_O_Å": 2.477, "other_H_Å": 0.745, "Bader_charge_e": -0.02}]}, "search": "33 relaxations at neighbouring places, 31 NEBs and 32 saddles", "hops": [{"hop": "from H₂ to one H on metal and a hydroxyl", "saddles_on_the_way": 1, "H_moves_Å": [1.61, 2.34], "film's_change": {"furthest_move": "O by 0.53 Å", "move_over_0.5_Å": "1 O", "bonds_made": "1 In–O"}, "saddle": {"its_unstable_mode_moves_most": "H", "hydrogen": [{"nearest_O_Å": 2.232, "its_metals": "Ga at 1.77 Å (4 O)", "other_H_Å": 0.919, "Bader_charge_e": -0.39}, {"nearest_O_Å": 1.318, "next_O_Å": 2.58, "between_those_O_Å": 2.99, "nearest_O's_metals": "Ga at 1.90 Å (4 O), Ga at 1.91 Å (4 O), In at 2.28 Å (5 O)", "other_H_Å": 0.919, "Bader_charge_e": 0.38}], "atoms_within_3.5_Å_of_the_moving_H_xyz": "H 0.00 0.00 0.00; H -0.56 0.29 0.67; O 0.79 -0.25 -1.02; Ga -2.27 -0.15 0.56; Ga -0.60 -0.01 -2.29; Ga 2.29 0.73 -0.34; O -2.17 -0.09 -1.38; O 1.58 2.17 0.46; O 2.74 -0.80 0.60; In 1.87 -2.24 -0.73; O 0.50 -0.81 3.01; O -2.11 -0.37 2.38; O -0.52 1.73 -2.85; O 0.02 -3.11 -1.35; Ga 2.29 -0.88 2.41; Ga -0.74 0.51 3.36", "imaginary_wavenumber_cm⁻¹": 568}, "end": {"hydrogen_is": "one H on metal and a hydroxyl", "hydrogen": [{"nearest_O_Å": 2.316, "its_metals": "Ga at 1.59 Å (4 O)", "other_H_Å": 1.34, "Bader_charge_e": -0.45}, {"nearest_O_Å": 1.006, "next_O_Å": 2.66, "between_those_O_Å": 2.58, "nearest_O's_metals": "Ga at 1.98 Å (4 O), Ga at 1.99 Å (4 O), In at 2.42 Å (5 O)", "other_H_Å": 1.34, "Bader_charge_e": 0.56}]}, "end_over_the_start_eV": {"r²SCAN": 0.35, "HSE06": 0.38, "DD-PBE0": 0.42, "HISS": 0.59, "HSE06, relaxed": 0.37}, "barrier_eV": {"r²SCAN": 0.59, "HSE06": 0.64, "DD-PBE0": 0.69, "HISS": 0.84, "HSE06, relaxed": 0.64}, "barrier's_range_across_methods": {"eV": 0.25, "percent_of_their_mean": 37}, "repeats": [{"method": "Exact exchange with RPA correlation in our DFT code, on r²SCAN's orbitals, with a screening cutoff of 200 eV and at the same k-point and structures. The program warns of so coarse a mesh, but in one InGaZnO₄ cell a 2×2×2 one moved a level and two barriers by under 0.01 eV (about 1% of a barrier).", "barrier_eV": 0.83}], "zero-point_change_eV": -0.02, "rates": {"100 °C": {"prefactor_THz": 2.8, "log10_of_the_rate_per_second": {"r²SCAN": 4.5, "HSE06": 3.8, "DD-PBE0": 3.2, "HISS": 1.1, "HSE06, relaxed": 3.8}, "range_in_decades": 3.4, "H's_rate_over_D's": 1.8}, "250 °C": {"prefactor_THz": 1.7, "log10_of_the_rate_per_second": {"r²SCAN": 6.6, "HSE06": 6.1, "DD-PBE0": 5.6, "HISS": 4.2, "HSE06, relaxed": 6.1}, "range_in_decades": 2.4, "H's_rate_over_D's": 1.8}, "400 °C": {"prefactor_THz": 1.2, "log10_of_the_rate_per_second": {"r²SCAN": 7.7, "HSE06": 7.3, "DD-PBE0": 6.9, "HISS": 5.8, "HSE06, relaxed": 7.3}, "range_in_decades": 1.9, "H's_rate_over_D's": 1.7}}}, {"hop": "from H₂ to one H on metal and a hydroxyl", "saddles_on_the_way": 1, "H_moves_Å": [1.82, 2.88], "film's_change": {"furthest_move": "Ga by 0.65 Å", "move_over_0.5_Å": "1 Ga", "bonds_made": "1 Ga–O"}, "saddle": {"its_unstable_mode_moves_most": "H", "hydrogen": [{"nearest_O_Å": 2.255, "its_metals": "Ga at 1.79 Å (4 O)", "other_H_Å": 0.929, "Bader_charge_e": -0.38}, {"nearest_O_Å": 1.33, "next_O_Å": 2.31, "between_those_O_Å": 2.57, "nearest_O's_metals": "Ga at 1.96 Å (4 O), Ga at 1.98 Å (5 O), Ga at 1.99 Å (4 O)", "other_H_Å": 0.929, "Bader_charge_e": 0.37}], "atoms_within_3.5_Å_of_the_moving_H_xyz": "H 0.00 0.00 0.00; H -0.35 0.29 -0.81; O 0.44 -0.29 1.22; O -2.10 0.01 0.95; Ga -2.13 0.17 -0.89; Ga -0.83 1.06 1.93; Ga 0.05 -2.20 1.34; Ga 2.39 -0.48 0.96; O 2.83 -0.44 -0.83; O 1.17 0.10 -2.75; O -0.83 -2.89 -0.14; O 1.83 -2.35 0.82; O 0.04 2.70 1.63; Ga 2.38 1.09 -1.79; O 1.66 2.53 -0.98; O 2.55 1.43 1.37; O -1.97 0.26 -2.80", "imaginary_wavenumber_cm⁻¹": 648}, "end": {"hydrogen_is": "one H on metal and a hydroxyl", "hydrogen": [{"nearest_O_Å": 2.494, "its_metals": "Ga at 1.59 Å (4 O)", "other_H_Å": 1.52, "Bader_charge_e": -0.44}, {"nearest_O_Å": 0.992, "next_O_Å": 2.33, "between_those_O_Å": 2.6, "nearest_O's_metals": "Ga at 1.99 Å (4 O), Ga at 2.03 Å (5 O), Ga at 2.27 Å (5 O)", "other_H_Å": 1.52, "Bader_charge_e": 0.57}]}, "end_over_the_start_eV": {"r²SCAN": 0.36, "HSE06": 0.34, "DD-PBE0": 0.36, "HISS": 0.49, "HSE06, relaxed": 0.33}, "barrier_eV": {"r²SCAN": 0.72, "HSE06": 0.76, "DD-PBE0": 0.8, "HISS": 0.94, "HSE06, relaxed": 0.76}, "barrier's_range_across_methods": {"eV": 0.21, "percent_of_their_mean": 27}, "zero-point_change_eV": -0.01, "rates": {"100 °C": {"prefactor_THz": 0.99, "log10_of_the_rate_per_second": {"r²SCAN": 2.2, "HSE06": 1.8, "DD-PBE0": 1.2, "HISS": -0.6, "HSE06, relaxed": 1.8}, "range_in_decades": 2.9, "H's_rate_over_D's": 1.9}, "250 °C": {"prefactor_THz": 0.58, "log10_of_the_rate_per_second": {"r²SCAN": 4.8, "HSE06": 4.5, "DD-PBE0": 4.1, "HISS": 2.7, "HSE06, relaxed": 4.5}, "range_in_decades": 2.0, "H's_rate_over_D's": 1.8}, "400 °C": {"prefactor_THz": 0.41, "log10_of_the_rate_per_second": {"r²SCAN": 6.2, "HSE06": 5.9, "DD-PBE0": 5.7, "HISS": 4.6, "HSE06, relaxed": 6.0}, "range_in_decades": 1.6, "H's_rate_over_D's": 1.7}}}, {"hop": "H₂ moves to another place", "saddles_on_the_way": 1, "H_moves_Å": [4.06, 4.19], "film's_change": {"furthest_move": "O by 0.33 Å"}, "saddle": {"its_unstable_mode_moves_most": "H", "hydrogen": [{"nearest_O_Å": 2.087, "its_metals": "Ga at 2.08 Å (4 O)", "other_H_Å": 0.742, "Bader_charge_e": -0.04}, {"nearest_O_Å": 2.007, "its_metals": "Ga at 2.08 Å (4 O)", "other_H_Å": 0.742, "Bader_charge_e": 0.01}], "atoms_within_3.5_Å_of_the_moving_H_xyz": "H 0.00 0.00 0.00; H -0.43 0.42 -0.43; Ga 0.85 1.86 0.35; O -0.90 -1.72 0.76; O -0.27 1.23 1.75; O 1.98 0.93 -0.82; O -0.66 -0.49 -2.20; Ga -1.57 -1.47 -0.98; Ga -1.01 -0.44 2.10; Ga 1.04 0.09 -2.31; O -0.38 2.56 -0.90; O 0.83 -2.94 -1.00; Ga 0.35 -3.11 0.74; O -3.27 -0.96 -0.29", "imaginary_wavenumber_cm⁻¹": 234}, "end": {"hydrogen_is": "H₂", "hydrogen": [{"nearest_O_Å": 2.18, "other_H_Å": 0.737, "Bader_charge_e": 0.05}, {"nearest_O_Å": 2.192, "other_H_Å": 0.737, "Bader_charge_e": -0.08}]}, "end_over_the_start_eV": {"r²SCAN": 0.72, "HSE06": 0.72, "DD-PBE0": 0.72, "HISS": 0.74, "HSE06, relaxed": 0.72}, "barrier_eV": {"r²SCAN": 1.65, "HSE06": 1.63, "DD-PBE0": 1.65, "HISS": 1.72, "HSE06, relaxed": 1.63}, "barrier's_range_across_methods": {"eV": 0.09, "percent_of_their_mean": 5}, "zero-point_change_eV": 0.08, "rates": {"100 °C": {"prefactor_THz": 0.19, "log10_of_the_rate_per_second": {"r²SCAN": -11.0, "HSE06": -10.7, "DD-PBE0": -11.0, "HISS": -11.9, "HSE06, relaxed": -10.7}, "range_in_decades": 1.2, "H's_rate_over_D's": 0.7}, "250 °C": {"prefactor_THz": 0.3, "log10_of_the_rate_per_second": {"r²SCAN": -4.4, "HSE06": -4.2, "DD-PBE0": -4.4, "HISS": -5.1, "HSE06, relaxed": -4.2}, "range_in_decades": 0.9, "H's_rate_over_D's": 0.9}, "400 °C": {"prefactor_THz": 0.37, "log10_of_the_rate_per_second": {"r²SCAN": -0.8, "HSE06": -0.6, "DD-PBE0": -0.8, "HISS": -1.3, "HSE06, relaxed": -0.6}, "range_in_decades": 0.7, "H's_rate_over_D's": 1.0}}}]}], "note_on_the_runs": "A run of rough relaxations has up to four, with the time of all and the steps of the longest.", "run_times": ["rough r²SCAN relaxations of a search, in our DFT code, 9 runs (182 atoms): 171 to 1,481 s each on 4 vCPUs (AMD EPYC, Intel Xeon).", "rough r²SCAN bands, with their saddles and descents, in our DFT code, 20 runs (182 atoms): 110 to 4,054 s each on 8 vCPUs (AMD EPYC, Intel Xeon).", "rough r²SCAN bands, with their saddles and descents, in our DFT code, 11 runs (182 atoms): 387 to 3,892 s each on 4 vCPUs (AMD EPYC, Intel Xeon).", "r²SCAN saddle search and single point, in our DFT code, 3 runs (182 atoms): 289 to 527 s each on 8 vCPUs (AMD EPYC, Intel Xeon).", "single points in HSE06, DD-PBE0, HISS, with the search for lower states, in our DFT code, 6 runs (182 atoms): 41 to 71 s each on one H100.", "HSE06 saddle search and single point, in our DFT code, 3 runs (182 atoms): 34 to 41 s each on one H100.", "r²SCAN relaxation and single point, in our DFT code, 3 runs (182 atoms): 342 to 479 s each on 8 vCPUs (Intel Xeon).", "HSE06 relaxation and single point, in our DFT code, 3 runs (182 atoms): 33 to 37 s each on one H100.", "the whole cell's rough r²SCAN force constants, by finite differences, in our DFT code, 4 runs (182 atoms): 218 to 245 s each on one H100.", "single point with r²SCAN, then the RPA, in our DFT code, 2 runs (182 atoms): 96 to 107 s each on one H100."]}